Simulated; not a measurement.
{"material": "Fm-3m Rh₂P(100) on F-43m InP(100)", "family": "metals on semiconductors and insulators", "design": {"substrate": "InP", "film": "Rh2P", "fit": 1}, "method": "One abrupt interface between two stoichiometric slabs in vacuum, at 0 K, with the film strained to the substrate. Indices are on the axes of each space group's standard setting. Each crystal was relaxed beforehand in r²SCAN+rVV10 in VASP. The learned potential PET-MAD ranked its faces and endings, and with D3 chose the arrangement, and but for magnetic metals and some other magnets set the film's thinning and inner displacements and each slab's far face, which DFT holds as they are. r²SCAN+rVV10 in our DFT code (PAW, 480 eV, dipole correction) relaxed up to 6 Å on each side of the interface, and the same atoms of each slab alone, for up to three pairs of endings. The values are those of the pair with the highest work of separation less the cost of its two cuts, which is the potential's less what the bare slabs gain in DFT. That pair's bare substrate is then looked up in a table, made once beforehand, of the slabs that this library's calculations relaxed for the same cut of that face. The lowest in the same cell and on the same k-mesh is taken, unless one on another mesh, or in a smaller cell that tiles this one, is clearly lower. Any with more paired anions is passed over. The table's slab is run as it stands, in this cell and on this k-mesh, and here it's 0.33 J/m² lower than the search's own. So the work of separation, the substrate's bare levels and the dipole are that slab's. The bare film is the search's own, and may not be its lowest. The field that carries the joined cell's band edges to the interface is still fitted with the search's own slab. Band edges are those of the unstrained bulk crystals in HSE06, plus any spin–orbit shift, lined up by the atoms' potentials in each slab's middle, and followed to the interface along any field there. The spin–orbit shifts of InP are from r²SCAN in VASP.", "check_against_measurements": {"summary": "The barriers were compared with published measurements on 249 pairs, whatever face was measured and with a pair's two barriers related by its measured gap, and were 0.45 eV off for electrons and 0.53 for holes (root mean square), with the largest misses on wide gaps. Their differences between two substrates under one metal beat predicting none, though for electrons only narrowly without the gaps of over 5 eV, but those between two metals on one substrate didn't: they were 0.44 eV off against 0.38, though 70% of those measured at 0.2 eV or more had the right sign. The works were compared with those of 62 pairs, mostly from liquid drops on ceramics or glass and then raised by 28% (the median by which the solid metals' calculated surface energies exceed their liquids' measured surface tensions), and were 0.76 J/m² too high on average, most of all on nitrides, SiC and diamond, and their differences were worse than predicting none (1.04 against 0.54 J/m²). The dipole is unchecked. Where two metals' barriers were calculated to differ by 0.65 eV or more, the measured difference was typically a third of that, so a ranking of metals is the calculation's, and may not hold in real contacts. The 25 electron barriers that were calculated at 0.6 eV or less, with 1.5 eV or more for holes, were 0.5 eV too low on average. About a fifth of the library was added after this comparison: most of its magnets, ordered alloys and semimetals, every crystal of over 24 atoms, and those with Pr, Nd or a noble gas. Eleven electron barriers with those metals, seven of them Cr's, were then 0.77 eV off, or 0.43 without Cr on BN, which was 2.2 eV too low. Three more were stopped unfinished.", "properties": {"electron barrier": {"bar": "missed, with an error in a change of substrate of 0.63 eV, against a bar of 0.40 and 1.31 for predicting no change", "least_change_taken_as_resolved": "0.65 eV"}, "hole barrier": {"bar": "missed, with an error in a change of substrate of 0.80 eV, against a bar of 0.40 and 1.71 for predicting no change", "least_change_taken_as_resolved": "0.8 eV"}}, "failed": {"a barrier's change between two metals on one substrate": "an error of 0.44 eV, against a bar of 0.40 and 0.38 for predicting no change", "work of separation": "an error in a change of 1.04 J/m², against a bar of 0.45 and 0.54 for predicting no change"}}, "known_limit": "Against measurements of liquid metals on crystals with a gap, this method's works of separation did worse than predicting no change. They are those of ideal, clean faces, and can be many times the measured ones, above all on diamond, SiC and nitrides. Our DFT code often warns that a k-mesh, which is shifted off Γ, lacks the crystal's symmetry. For 107 bulk crystals with that warning, the HSE06 gaps were within 0.1 eV of VASP's. Its effect on the slabs is untested.", "warnings": ["Nothing tests how far the two crystals would react in time, or whether this interface could be grown. Other faces, endings or oxygen contents can give very different values."], "caution": "Some of these results are doubtful; see the notes after them.", "substrate": {"formula": "InP", "space_group": "F-43m", "lattice_lengths_A": [5.886, 5.886, 5.886], "face": "(100)", "cells_in_the_ending": 2, "outer_planes_before_relaxing": "P, In₂ at 1.5 Å, P₂ at 2.9 Å", "on_the_relaxed_bare_face": "each element's outermost atom lies at a depth of 0.0 Å for P and 1.0 Å for In", "hse06_gap_eV": 1.38, "r2scan_rvv10_gap_without_spin_orbit_coupling_eV": 1.06, "spin_orbit_coupling_included": true, "bare_ionisation_energy_eV": 5.82, "bare_electron_affinity_eV": 4.43}, "film": {"formula": "Rh2P", "space_group": "Fm-3m", "lattice_lengths_A": [5.498, 5.498, 5.498], "face": "(100)", "cells_in_the_ending": 1, "outer_planes_before_relaxing": "Rh₂, P at 1.4 Å, Rh₂ at 2.7 Å", "on_the_relaxed_bare_face": "each element's outermost atom lies at a depth of 0.0 Å for Rh and 1.3 Å for P", "note": "The lattice lengths are the unstrained crystal's, and the bare levels the strained film's.", "bare_work_function_eV": null}, "fit": "5 cells of Rh₂P(100) on 4 of InP(100), with [031] along [01-1], in 69.3 Å² and 139 atoms; the film is strained by −4.2% and −4.2% in the plane and +2.0% along its normal", "values": {"electron_barrier_eV": 0.5, "hole_barrier_eV": 0.88, "work_of_separation_J_per_m2": null, "shortest_distance_across_A": 2.21, "interface_dipole_eV": null}, "standard_errors": {"electron_barrier_eV": 0.01, "hole_barrier_eV": 0.01, "work_of_separation_J_per_m2": null, "shortest_distance_across_A": 0.01, "interface_dipole_eV": null}, "definitions": {"electron_barrier_eV": "The substrate's conduction edge less the Fermi level.", "hole_barrier_eV": "The Fermi level less the substrate's valence edge.", "work_of_separation_J_per_m2": "The energy to part the interface into two relaxed slabs, with the film still strained.", "shortest_distance_across_A": "The shortest distance between an atom of the substrate and one of the film.", "interface_dipole_eV": "How far joining raises the film's levels against the substrate's, from where a common vacuum level puts them.", "standard_errors": "Rough allowances for tied endings or joined cells, a field in a slab, charge in r²SCAN's bands or a semimetal's gap on the k-mesh. They aren't statistical, and leave out the method's own error."}, "search": ["InP(100) is made neutral by a partly filled outer plane, and ends, before relaxing and in 2 cells of its face, in P, In₂ at 1.5 Å, P₂ at 2.9 Å", "Rh₂P ends, before relaxing and in one cell of its face, in Rh₂, P at 1.4 Å, Rh₂ at 2.7 Å"], "other_endings": ["with InP ending in In, P₂ at 1.5 Å, In₂ at 2.9 Å, the search's own cells rank 0.08 J/m² behind in the same DFT, and that pair was taken no further", "another pair of endings ties with the first, in this ranking or in the potential's alone, so its values could have come first"], "bonding": "shortest distance across 2.21 Å (Rh–P, the film's atom first); contacts within 1.17 times their covalent radii and 0.7 Å of both atoms' shortest: Rh–P 11.5 per nm² at 2.21–2.32 Å, Rh–In 15.9 per nm² at 2.62–2.86 Å", "structure": {"cell_A": [[0.0, 8.324, 0.0], [-8.324, 0.0, 0.0], [0.0, 0.0, 50.4]], "symbols": "P In In P P In In P P In In P P In In P P In In P P In In P P In In P P In In P P In In P P In In P P In In P P In In P P In In P P In In P P In In P P In In P P Rh Rh P Rh Rh P Rh Rh P Rh Rh P Rh Rh P Rh Rh P Rh Rh P Rh Rh P Rh Rh P Rh Rh P Rh Rh P Rh Rh P Rh Rh P Rh Rh P Rh Rh P Rh Rh P Rh Rh P Rh Rh P Rh Rh P Rh Rh P Rh Rh P Rh Rh P Rh Rh P Rh Rh P Rh Rh", "substrate_atoms": 64, "positions_from_the_learned_potential_A": [[-8.32, 6.19, 6.62], [-5.77, 2.09, 8.45], [-2.56, 2.09, 8.46], [-2.09, 4.17, 9.86], [-6.24, 4.17, 9.85], [-0.0, 0.02, 11.35], [-0.0, 4.14, 11.35], [-0.0, 6.24, 12.82], [0.0, 2.08, 12.82], [-6.24, 2.08, 14.29], [-2.08, 2.08, 14.29], [-2.08, 4.16, 15.76], [-6.24, 4.16, 15.76], [-0.0, 0.0, 17.23], [0.0, 4.16, 17.23], [-0.0, 6.24, 18.7], [0.0, 2.08, 18.7], [-6.24, 2.08, 20.17], [-2.08, 2.08, 20.17], [-2.08, 4.16, 21.65], [-6.24, 4.16, 21.65], [-0.0, 0.0, 23.12], [0.0, 4.16, 23.12], [0.0, 6.24, 24.59], [0.0, 2.08, 24.59], [-6.27, 2.2, 26.0], [-6.2, 6.1, 26.0], [-2.17, 4.16, 27.58], [-6.27, 4.17, 27.58], [-7.95, 7.55, 28.97], [-0.13, 4.57, 29.03], [-7.5, 1.91, 30.04], [-4.16, 2.03, 6.62], [-1.61, 6.25, 8.45], [-6.72, 6.25, 8.46], [-6.25, 0.01, 9.86], [-2.08, 0.0, 9.85], [-4.17, 4.19, 11.35], [-4.16, 8.3, 11.35], [-4.16, 2.08, 12.82], [-4.16, 6.24, 12.82], [-2.08, 6.24, 14.29], [-6.24, 6.24, 14.29], [-6.24, 0.0, 15.76], [-2.08, 0.0, 15.76], [-4.16, 4.16, 17.23], [-4.16, 0.0, 17.23], [-4.16, 2.08, 18.7], [-4.16, 6.24, 18.7], [-2.08, 6.24, 20.17], [-6.24, 6.24, 20.17], [-6.24, 0.0, 21.65], [-2.08, 0.0, 21.65], [-4.16, 4.16, 23.12], [-4.16, 0.0, 23.12], [-4.16, 2.08, 24.59], [-4.16, 6.24, 24.59], [-2.12, 6.22, 26.11], [-2.07, 2.07, 26.14], [-6.23, 8.32, 27.2], [-1.87, 8.28, 27.71], [-4.21, 3.94, 29.18], [-4.96, 0.79, 29.13], [-2.43, 0.02, 29.88], [-4.96, 0.95, 43.78], [-5.79, 2.62, 42.45], [-3.29, 1.79, 42.46], [-7.46, 1.79, 41.06], [-6.62, 0.12, 39.64], [-5.79, 2.62, 39.63], [-4.96, 0.95, 38.25], [-5.79, 2.62, 36.85], [-6.62, 0.12, 36.85], [-7.45, 1.78, 35.45], [-6.62, 0.13, 34.06], [-4.12, 7.61, 34.05], [-4.92, 0.97, 32.61], [-5.74, 2.69, 31.25], [-6.62, 0.15, 31.29], [-1.63, 2.62, 43.78], [-2.46, 4.28, 42.45], [-8.29, 3.45, 42.46], [-4.13, 3.45, 41.06], [-3.29, 1.78, 39.64], [-2.46, 4.28, 39.63], [-1.63, 2.62, 38.25], [-2.46, 4.28, 36.85], [-3.29, 1.79, 36.85], [-4.13, 3.45, 35.46], [-3.3, 1.79, 34.03], [-0.8, 0.95, 34.05], [-1.69, 2.61, 32.63], [-2.48, 4.29, 31.31], [-3.3, 1.83, 31.0], [-3.29, 5.95, 43.78], [-4.13, 7.61, 42.45], [-1.63, 6.78, 42.46], [-5.79, 6.78, 41.06], [-4.96, 5.11, 39.64], [-4.13, 7.61, 39.63], [-3.29, 5.95, 38.25], [-4.13, 7.61, 36.85], [-4.96, 5.12, 36.85], [-5.79, 6.79, 35.45], [-4.95, 5.12, 34.1], [-2.47, 4.28, 34.08], [-3.28, 5.95, 32.65], [-4.11, 7.62, 31.24], [-5.0, 5.23, 31.38], [-8.29, 7.61, 43.78], [-0.8, 0.95, 42.45], [-6.62, 0.12, 42.46], [-2.46, 0.12, 41.06], [-1.63, 6.78, 39.64], [-0.8, 0.95, 39.63], [-8.29, 7.61, 38.25], [-0.8, 0.95, 36.85], [-1.63, 6.78, 36.85], [-2.46, 0.12, 35.44], [-1.63, 6.77, 34.05], [-7.45, 5.95, 34.05], [-8.29, 7.59, 32.64], [-0.83, 0.94, 31.25], [-1.6, 6.7, 31.19], [-6.62, 4.28, 43.78], [-7.46, 5.95, 42.45], [-4.96, 5.11, 42.46], [-0.8, 5.12, 41.06], [-8.29, 3.45, 39.64], [-7.46, 5.95, 39.63], [-6.62, 4.28, 38.25], [-7.46, 5.95, 36.85], [-8.29, 3.45, 36.85], [-0.79, 5.12, 35.46], [-8.3, 3.45, 34.1], [-5.79, 2.62, 34.05], [-6.62, 4.31, 32.67], [-7.44, 5.98, 31.19], [-8.31, 3.48, 31.39]], "relaxed_positions_A": [[-8.32, 6.19, 6.62], [-5.77, 2.09, 8.45], [-2.56, 2.09, 8.46], [-2.09, 4.17, 9.86], [-6.24, 4.17, 9.85], [-0.0, 0.02, 11.35], [-0.0, 4.14, 11.35], [0.0, 6.24, 12.82], [0.0, 2.08, 12.82], [-6.24, 2.08, 14.29], [-2.08, 2.08, 14.29], [-2.08, 4.16, 15.76], [-6.24, 4.16, 15.76], [0.0, 0.0, 17.23], [0.0, 4.16, 17.23], [0.0, 6.24, 18.7], [0.0, 2.08, 18.7], [-6.24, 2.08, 20.17], [-2.08, 2.08, 20.17], [-2.08, 4.16, 21.65], [-6.24, 4.16, 21.65], [0.0, 0.0, 23.12], [0.0, 4.16, 23.12], [0.0, 6.24, 24.59], [0.0, 2.08, 24.59], [-6.27, 2.22, 26.01], [-6.2, 6.09, 26.0], [-2.19, 4.16, 27.58], [-6.27, 4.17, 27.62], [-7.92, 7.56, 28.98], [-0.15, 4.56, 29.05], [-7.5, 1.92, 30.12], [-4.16, 2.03, 6.62], [-1.61, 6.25, 8.45], [-6.72, 6.25, 8.46], [-6.25, 0.01, 9.86], [-2.08, 0.0, 9.85], [-4.17, 4.19, 11.35], [-4.16, 8.3, 11.35], [-4.16, 2.08, 12.82], [-4.16, 6.24, 12.82], [-2.08, 6.24, 14.29], [-6.24, 6.24, 14.29], [-6.24, 0.0, 15.76], [-2.08, 0.0, 15.76], [-4.16, 4.16, 17.23], [-4.16, 0.0, 17.23], [-4.16, 2.08, 18.7], [-4.16, 6.24, 18.7], [-2.08, 6.24, 20.17], [-6.24, 6.24, 20.17], [-6.24, 0.0, 21.65], [-2.08, 0.0, 21.65], [-4.16, 4.16, 23.12], [-4.16, 0.0, 23.12], [-4.16, 2.08, 24.59], [-4.16, 6.24, 24.59], [-2.12, 6.21, 26.1], [-2.06, 2.06, 26.14], [-6.22, 8.31, 27.21], [-1.84, 8.26, 27.69], [-4.2, 3.92, 29.22], [-4.99, 0.76, 29.17], [-2.42, -0.01, 29.87], [-4.97, 0.96, 43.86], [-5.8, 2.62, 42.54], [-3.3, 1.79, 42.54], [-7.46, 1.79, 41.14], [-6.63, 0.13, 39.72], [-5.8, 2.62, 39.72], [-4.97, 0.96, 38.33], [-5.8, 2.62, 36.93], [-6.63, 0.13, 36.93], [-7.47, 1.78, 35.53], [-6.63, 0.13, 34.12], [-4.13, 7.62, 34.12], [-4.93, 0.97, 32.66], [-5.74, 2.71, 31.31], [-6.64, 0.18, 31.34], [-1.64, 2.62, 43.86], [-2.47, 4.29, 42.54], [-8.3, 3.46, 42.54], [-4.13, 3.46, 41.14], [-3.3, 1.79, 39.72], [-2.47, 4.29, 39.72], [-1.64, 2.62, 38.33], [-2.47, 4.29, 36.93], [-3.3, 1.79, 36.93], [-4.14, 3.44, 35.53], [-3.31, 1.79, 34.05], [-0.81, 0.95, 34.11], [-1.69, 2.6, 32.68], [-2.54, 4.27, 31.4], [-3.31, 1.83, 30.92], [-3.3, 5.95, 43.86], [-4.13, 7.62, 42.54], [-1.64, 6.79, 42.54], [-5.8, 6.79, 41.14], [-4.97, 5.12, 39.72], [-4.13, 7.62, 39.72], [-3.3, 5.95, 38.33], [-4.13, 7.62, 36.93], [-4.97, 5.12, 36.93], [-5.8, 6.8, 35.53], [-4.96, 5.12, 34.17], [-2.47, 4.28, 34.15], [-3.29, 5.96, 32.71], [-4.09, 7.65, 31.3], [-5.02, 5.27, 31.42], [-8.3, 7.62, 43.86], [-0.81, 0.96, 42.54], [-6.63, 0.13, 42.54], [-2.47, 0.13, 41.14], [-1.64, 6.79, 39.72], [-0.8, 0.96, 39.72], [-8.3, 7.62, 38.33], [-0.8, 0.96, 36.93], [-1.64, 6.79, 36.93], [-2.47, 0.13, 35.52], [-1.63, 6.77, 34.11], [-7.45, 5.95, 34.09], [-8.31, 7.58, 32.68], [-0.85, 0.93, 31.29], [-1.63, 6.68, 31.22], [-6.63, 4.29, 43.86], [-7.46, 5.95, 42.54], [-4.97, 5.12, 42.54], [-0.8, 5.12, 41.14], [-8.3, 3.46, 39.72], [-7.46, 5.95, 39.72], [-6.63, 4.29, 38.33], [-7.46, 5.95, 36.93], [-8.3, 3.46, 36.93], [-0.8, 5.12, 35.53], [-8.31, 3.45, 34.16], [-5.8, 2.63, 34.1], [-6.64, 4.32, 32.71], [-7.47, 6.01, 31.19], [-8.33, 3.49, 31.44]], "largest_force_eV_per_A": 0.041}, "notes_on_the_results": {"warnings": ["The slab of InP carries a field, by which its levels are put 0.18 eV higher at the interface than in its middle. The values are less sure for that.", "Alone, the slab of InP has states deep in its gap, as a face that isn't fully reconstructed does. Its bare levels, the dipole and the work may therefore be far from a real surface's, and so may the line-up where the crystals hardly bond.", "The joined cell has rearranged, moving an atom of P in InP by 2.8 Å, and another search could end elsewhere.", "Alone, the slab of InP has rearranged, moving an atom of P by 4.3 Å. Its bare levels are that slab's, and the work is measured against it.", "The method joins the film to the table's slab again only where under 0.5 J/m² of work is left, so this joined cell is the search's own, and may not be the lowest. A lower one would have a higher work, and could have another line-up and dipole.", "The comparison with measurements had each search's own bare slabs and joined cell, so it doesn't test a work that is found this way."], "why_null": "Values of bare_work_function_eV, work_of_separation_J_per_m2 and interface_dipole_eV that aren't known to be sound are left out."}, "run_times": ["structure search with the learned potential PET-MAD and D3 (139 atoms): 319 s on 16 vCPUs (AMD EPYC).", "r²SCAN+rVV10 potentials and edges of a bulk crystal in our DFT code (2 atoms): 13 s on 16 vCPUs (Intel Xeon).", "HSE06 band edges of a bulk crystal in our DFT code (2 atoms): 19 s on 16 vCPUs (Intel Xeon).", "r²SCAN+rVV10 relaxation of a slab in our DFT code, 5 runs (64 to 139 atoms): 52 to 315 s each on 16 vCPUs (AMD EPYC, Intel Xeon).", "r²SCAN+rVV10 single point of a slab in our DFT code, 5 runs (64 to 139 atoms): 35 to 335 s each on 16 vCPUs (AMD EPYC, Intel Xeon).", "r²SCAN+rVV10 single point of the table's slab in our DFT code (64 atoms): 64 s on 16 vCPUs (AMD EPYC).", "HSE06 band edges of InP, at listed points and over the zone, in our DFT code (2 atoms): 7 s on 16 vCPUs (AMD EPYC)."]}